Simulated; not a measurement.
{"reaction": "Ni(CH2CHCH2)2 + SiCl(CH3)3 → Ni(CH2CHCH2)Cl + Si(CH2CHCH2)(CH3)3", "what": "Exchange of ligands in the gas: CH2CHCH2 on Ni changes places with Cl on the Si of SiCl(CH3)3.", "abbreviations": {"CH2CHCH2": "allyl"}, "about": "One reaction of two uncharged molecules in the gas. The first is a precursor for atomic layer or chemical vapour deposition, a fragment of one or the product of its earlier exchanges, and the other a co-reactant, etchant, by-product or radical that it may meet. Such reactions run where doses overlap, and are only analogues of those on a surface. The reaction was listed by rule, so the same pair may react faster in another way, and its molecules may never have been made. Each is taken as a monomer, though some, such as BH3 and many of Al's, dimerise. Formulas show which atoms are joined, and no multiple bonds.", "method": {"program": "PySCF 2.15.1, in Gaussian basis sets with density fitting. Elements beyond Kr have scalar-relativistic core potentials, and lighter ones no relativity.", "search": "The learned potential OrbMol-v2 searched each molecule's shapes, conformers and spins. It sought the path from random guesses with the bonds half made, and by drawing the free molecules together, and followed each saddle down on both sides. Isomers of one complex are taken to interconvert freely.", "structures": "The lowest few forms of each molecule and the lowest path's saddles were relaxed in ωB97X-D3(BJ), in def2-TZVP with def2-SVP on C and H. So were that path's intermediates, and the reactants' complex and the deepest one where the potential binds them by over 34 kJ/mol, in one whole spin. That functional also gave the harmonic vibrations (by finite differences), the dipoles, the Mayer bond orders and the Hirshfeld charges, whose free atoms are spherical, spin-restricted Hartree–Fock ones.", "energies": "Single points on those structures in def2-TZVPD, with no counterpoise correction. ωB97M-V is the main method, and each molecule has the spin that is lowest in it. Open shells are unrestricted, and so is a singlet saddle, pair's complex or molecule with a partly filled d shell, where ωB97X-D3(BJ) finds that lower. Those states were tested for stability only in that functional, from which the others start. The d⁰ molecules of Cr, Ru and Os were tested too, unless a doubt says otherwise, but are taken as open shells only where all four functionals prefer that by 8 kJ/mol or more, since exact exchange favours it. Other singlet molecules are restricted and untested. r²SCAN has no exact exchange, and usually puts barriers too low. Spin–orbit coupling is left out, but for the levels of free O, OH and halogen atoms, which are from separate first-order PBE0 runs in our DFT code.", "CCSD(T)": "On restricted Hartree–Fock orbitals with a frozen core, in def2-TZVPP, plus MP2's change on going to def2-QZVPP. It isn't extrapolated to a complete basis. Transition metals' outer s and p shells, and the d shells of Ga to Br and In to I, are correlated in these valence bases with no counterpoise correction, which overbinds their saddles and complexes (by up to 26 kJ/mol, or 39%, in a few tests in MP2).", "thermal_terms": "Ideal gases at 1 bar, of rigid rotors with unscaled harmonic vibrations, each in one conformer. The entropy of modes under about 100 cm⁻¹ is damped by Grimme's formula. All the methods share these terms.", "rates": "Transition-state theory from the free reactants over each saddle, with Eckart's tunnelling. That is in series with their meeting, as hard spheres 5 Å across, and with the products' parting, by detailed balance with such a meeting (or for a single product, with its falling apart at kT/h). They're forward rates, in the limit of high pressure, with any complex in a steady state. An error of 10 kJ/mol changes one eightfold at 300 °C. The shared entropies' error can be tenfold too, and isn't in the spread."}, "known_errors": ["Against measurements on small molecules, ωB97M-V missed three of our five marks. Its reaction enthalpies are off by 7 kJ/mol on average (8%) in 27 cases with no transition metal, which passed, and by 20 (24%) in 14 with one, which missed. Its 16 rates of abstraction are off threefold on average, which passed. Its 12 other rates are off twentyfold, and their changes between like cases by 106%, which missed. The worst are its only two of transition metals: Ti(NMe2)4 with NH3 is ten million times too slow, for no known reason, and Fe(CO)4 with H2, which changes spin, 20,000 times too fast. Its 20 activation energies are off by 7 kJ/mol (42%), which missed. In that order CCSD(T), which lacks that Ti case, is off by 6%, 16%, elevenfold, eightfold and 21%. Four more cases have no calculated rate. Nearly all the rates are of silanes and germanes, and none is of Mo, W, Ru, Rh or Ir, nor of an exchange between centres, a silylation, an addition to an oxo or a transfer of O.", "In 47 random cases with a rate, most of them small, a separate search from other random starts gave one over ten times higher in 1 (2%), by 300,000 times, and over ten times lower in 2.", "DFT refines only the potential's lowest saddle for a stage, unless that fails. "], "molecules": {"Ni(CH2CHCH2)2": {"spin": "singlet", "reacting_bonds": ["Ni–C 1.97 Å, order 0.49; summed over that group's 3 donor atoms, 1.75"], "charges_e": ["Ni +0.10"], "dipole_D": 0.0, "symmetry_number": 2}, "SiCl(CH3)3": {"spin": "singlet", "reacting_bonds": ["Si–Cl 2.08 Å, order 1.09"], "charges_e": ["Si +0.39"], "dipole_D": 2.32, "symmetry_number": 3}, "Ni(CH2CHCH2)Cl": {"spin": "singlet", "other_spins_over_it_kJ_mol": {"triplet": {"ωB97M-V": 27.1, "PW6B95-D3(BJ)": 28.2, "PBE0-D3(BJ)": 23.6, "r²SCAN-D4": 55.9}}, "reacting_bonds": ["Ni–Cl 2.08 Å, order 0.92"], "charges_e": ["Ni +0.16"], "dipole_D": 5.33, "symmetry_number": 1}, "Si(CH2CHCH2)(CH3)3": {"spin": "singlet", "reacting_bonds": ["Si–C 1.89 Å, order 1.03"], "charges_e": ["Si +0.39"], "dipole_D": 0.63, "symmetry_number": 1}}, "reaction_enthalpy_at_298_K_kJ_mol": {"ωB97M-V": 83.6, "PW6B95-D3(BJ)": 86.5, "PBE0-D3(BJ)": 86.5, "r²SCAN-D4": 100.0, "CCSD(T)": 84.4, "range": "16.4 kJ/mol, 19% of their mean size", "signs": "agree"}, "of_which_zero_point_kJ_mol": -1.4, "reaction_entropy_at_298_K_J_mol_K": 47.5, "ωB97M-V_reaction_free_energy_at_1_bar_kJ_mol": {"100 °C": 66.6, "200 °C": 63.0, "300 °C": 59.6, "400 °C": 56.4}, "paths": [{"whole_spin": "singlet", "tries": 160, "path": "The lowest found. A lower one may exist.", "stages": [{"saddle_between": "the reactants' complex and the products' complex, by descents on the potential, whose saddle is like this one", "imaginary_mode_cm-1": "95i", "enthalpy_over_the_free_reactants_at_298_K_kJ_mol": {"ωB97M-V": 113.2, "PW6B95-D3(BJ)": 109.9, "PBE0-D3(BJ)": 111.5, "r²SCAN-D4": 101.2, "range": "12.0 kJ/mol, 11% of their mean size", "signs": "agree"}, "of_which_zero_point_kJ_mol": 4.2, "entropy_at_298_K_J_mol_K": -172.0, "parting": ["Ni–C 1.95 Å, order 0.79; summed over that group's 3 donor atoms, 1.02", "Si–Cl 2.28 Å, order 0.65"], "forming": ["Ni–Cl 2.21 Å, order 0.55", "Si–C 3.11 Å, order 0.09"], "other_bonds_between_the_two": ["Ni–Si 2.50 Å, order 0.32"], "charge_on_the_first_reactants_atoms_e": -0.07, "structure_Å": "Ni 0.00 0.00 0.00; C 0.37 1.91 -0.09; H 1.32 2.10 -0.62; H -0.42 2.55 -0.49; C 0.52 2.02 1.38; H -0.36 2.39 1.93; C 1.58 1.63 2.11; H 2.49 1.24 1.63; H 1.58 1.71 3.20; C -0.70 -1.82 0.76; H -0.34 -2.79 0.42; H -0.48 -1.56 1.81; C -1.68 -1.13 0.06; H -2.01 -1.53 -0.91; C -1.92 0.24 0.37; H -2.55 0.84 -0.30; H -1.94 0.54 1.42; C -0.93 0.65 -2.86; H -0.96 0.64 -3.96; H -0.99 1.70 -2.52; H -1.81 0.11 -2.49; Si 0.70 -0.16 -2.39; C 0.58 -1.92 -3.03; H 0.13 -1.92 -4.03; H 1.57 -2.40 -3.07; H -0.06 -2.52 -2.37; C 2.01 0.85 -3.26; H 1.70 1.04 -4.30; H 2.98 0.33 -3.26; H 2.15 1.82 -2.77; Cl 2.01 -0.69 -0.60"}], "lowest_complexes_found": [{"what": "the products' complex", "enthalpy_over_the_free_reactants_at_298_K_kJ_mol": {"ωB97M-V": -10.7, "PW6B95-D3(BJ)": -5.4, "PBE0-D3(BJ)": -6.7, "r²SCAN-D4": -4.8, "range": "5.9 kJ/mol, of values near zero", "signs": "agree"}, "entropy_at_298_K_J_mol_K": -163.7, "parting": ["Ni–C 2.10 Å, order 0.49; summed over that group's 3 donor atoms, 0.93", "Si–Cl 4.17 Å, order 0.00"], "forming": ["Ni–Cl 2.18 Å, order 0.80", "Si–C 1.89 Å, order 1.02"], "charge_on_the_first_reactants_atoms_e": 0.22}]}], "rates": {"°C": [100, 200, 300, 400], "log10_rate_constant_cm3_per_molecule_and_s": {"ωB97M-V": [-31.3, -27.9, -25.7, -24.1], "PW6B95-D3(BJ)": [-30.9, -27.5, -25.4, -23.8], "PBE0-D3(BJ)": [-31.1, -27.7, -25.5, -23.9], "r²SCAN-D4": [-29.7, -26.6, -24.6, -23.1], "range": [1.6, 1.3, 1.1, 1.0]}, "ωB97M-V_log10_chance_per_collision": [-21.8, -18.4, -16.2, -14.6], "ωB97M-V_limited_at_300_°C_by": "a saddle", "ωB97M-V_tunnelling_factor_at_the_highest_saddle": [1.0, 1.0, 1.0, 1.0]}, "doubts": ["Some of these results are doubtful; see the notes after them."], "notes_on_the_results": {"doubts": ["CCSD(T) is unsure for Ni(CH2CHCH2)2, whose T1 diagnostic is 0.046.", "CCSD(T) is unsure for Ni(CH2CHCH2)Cl, whose T1 diagnostic is 0.064."]}, "run_times": ["search over shapes, conformers and spins, with the learned potential OrbMol-v2, 4 runs (10 to 21 atoms): 29 to 75 s each on 4 vCPUs (AMD EPYC, Intel Xeon).", "ωB97X-D3(BJ) relaxations and vibrations, and single points in four functionals, in PySCF, 4 runs (10 to 21 atoms): 279 to 922 s each on 8 vCPUs (AMD EPYC, Intel Xeon).", "search for a reaction's path, with the learned potential OrbMol-v2, 2 runs (31 atoms): 1,795 to 1,866 s each on 16 vCPUs (AMD EPYC).", "ωB97X-D3(BJ) saddle search and vibrations, and single points in four functionals, in PySCF (31 atoms): 4,517 s on 16 vCPUs (AMD EPYC).", "ωB97X-D3(BJ) relaxation of a complex, its vibrations, and single points in four functionals, in PySCF (31 atoms): 5,675 s on 16 vCPUs (Intel Xeon).", "CCSD(T) in a triple-zeta basis, and MP2 in that and a quadruple-zeta one, in PySCF, 2 runs (17 to 21 atoms): 2,393 to 2,741 s each on 32 vCPUs (AMD EPYC).", "CCSD(T) in a triple-zeta basis, and MP2 in that and a quadruple-zeta one, in PySCF, 2 runs (10 to 14 atoms): 504 to 734 s each on 16 vCPUs (AMD EPYC, Intel Xeon)."]}